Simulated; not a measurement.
{"material": "amorphous Si₇₄Ta₁₉Y₇ oxynitride with 39% N", "family": "silicate, aluminate and oxynitride glasses", "design": {"Al": 0, "Mg": 0, "Sr": 0, "La": 0, "Y": 7, "Sc": 0, "Ta": 19, "Ti": 0, "nitrogen": 39}, "nominal_atomic_percent": {"Si": 27.17, "Ta": 6.97, "Y": 2.57, "O": 38.6, "N": 24.68}, "method": "One small cell of this glass, which a learned potential quenched from the melt. r²SCAN in the DFT code relaxed the atoms without spin, in a cell whose volume the potential had set, and HSE06 was run on the result. A gap lies between a cell's highest filled and lowest empty levels at Γ, so tail and defect states count. The formation energy is from the elements' crystals and O₂ and N₂ molecules, with no correction. The quench is many orders of magnitude faster than any real melt's, and the glass has no hydrogen or pores, so a deposited film may be denser or lighter. This composition may crystallise, unmix or lose nitrogen when it is really melted.", "check_against_measurements": "None of these values has been checked against measurements.", "atoms_in_the_cell": {"N": 20, "O": 32, "Si": 22, "Ta": 6, "Y": 2}, "shows_crystalline_order": false, "formation_energy_ev_per_atom": -2.135, "r2scan_gap_ev": 2.839, "hse06_gap_ev": 3.769, "relaxation": {"converged": true, "steps": 9, "energy_change_ev": -0.279, "largest_force_left_ev_per_angstrom": 0.066}, "structure_from_the_learned_potential": {"cubic_cell_side_angstrom": 10.312, "positions_angstrom": {"N": [[0.321, 8.225, 2.256], [6.441, 8.594, 4.522], [0.32, 2.431, 2.664], [1.985, 6.213, 4.557], [1.751, 3.962, 10.082], [3.643, 4.882, 6.264], [3.843, 9.702, 7.328], [7.459, 0.271, 2.656], [6.267, 7.513, 7.196], [2.294, 0.717, 3.821], [1.178, 2.219, 5.791], [1.051, 6.679, 0.046], [2.084, 5.668, 2.17], [9.951, 4.484, 4.529], [6.264, 2.37, 1.062], [1.317, 9.559, 6.269], [0.678, 0.297, 0.474], [4.989, 0.094, 2.718], [6.398, 5.236, 1.499], [2.891, 1.757, 1.65]], "O": [[5.889, 2.857, 3.388], [3.831, 5.747, 0.178], [5.493, 3.99, 9.483], [0.0, 2.499, 8.948], [6.504, 8.022, 1.892], [5.224, 8.982, 9.45], [9.944, 5.122, 1.86], [4.474, 5.206, 3.663], [4.064, 7.556, 5.417], [2.685, 2.328, 8.307], [6.691, 4.882, 5.523], [3.253, 0.408, 9.795], [7.65, 2.617, 8.993], [8.516, 6.814, 0.598], [8.197, 3.445, 2.595], [5.421, 1.32, 8.91], [2.621, 3.532, 3.836], [1.666, 8.889, 8.94], [9.611, 4.975, 9.358], [8.292, 6.544, 3.195], [0.904, 4.303, 7.239], [8.874, 8.723, 6.614], [8.97, 0.591, 7.912], [6.643, 10.204, 6.894], [10.06, 0.0, 4.651], [4.435, 2.46, 5.892], [2.877, 9.166, 1.689], [7.732, 8.792, 8.971], [9.017, 3.001, 6.731], [2.321, 7.217, 7.195], [6.169, 6.583, 9.68], [10.018, 7.525, 4.926]], "Si": [[9.723, 3.803, 2.977], [1.288, 0.612, 5.192], [3.323, 0.231, 2.466], [6.326, 7.928, 8.845], [6.147, 1.314, 2.42], [7.421, 6.67, 1.82], [4.47, 10.293, 8.826], [2.968, 6.459, 5.913], [5.398, 5.363, 0.046], [1.959, 2.274, 2.996], [7.981, 9.676, 7.626], [6.698, 3.683, 2.096], [0.563, 4.062, 8.89], [2.336, 8.847, 7.475], [6.373, 9.268, 2.98], [9.843, 5.955, 0.342], [6.176, 2.517, 9.674], [2.844, 5.161, 3.516], [0.012, 3.544, 5.9], [2.242, 5.456, 0.506], [10.162, 8.957, 5.647], [8.912, 2.168, 8.131]], "Ta": [[0.424, 6.596, 3.259], [5.386, 8.767, 6.132], [1.932, 1.721, 10.215], [5.144, 4.09, 5.053], [1.39, 8.739, 0.572], [2.809, 3.091, 6.67]], "Y": [[9.669, 0.274, 2.397], [7.774, 6.825, 5.332]]}}, "structure_relaxed_by_dft": {"cubic_cell_side_angstrom": 10.312, "positions_angstrom": {"N": [[0.352, 8.272, 2.251], [6.51, 8.562, 4.521], [0.332, 2.465, 2.658], [1.987, 6.21, 4.55], [1.703, 3.966, 10.148], [3.625, 4.888, 6.244], [3.848, 9.709, 7.315], [7.48, 0.263, 2.646], [6.22, 7.514, 7.142], [2.281, 0.73, 3.796], [1.208, 2.221, 5.802], [1.014, 6.682, 0.029], [2.115, 5.72, 2.153], [9.931, 4.445, 4.582], [6.269, 2.358, 1.063], [1.317, 9.552, 6.263], [0.698, 0.283, 0.487], [5.002, 0.097, 2.765], [6.348, 5.225, 1.468], [2.916, 1.77, 1.644]], "O": [[5.904, 2.846, 3.386], [3.806, 5.749, 0.119], [5.476, 3.961, 9.466], [0.016, 2.468, 8.976], [6.49, 8.031, 1.871], [5.214, 8.985, 9.445], [9.975, 5.154, 1.91], [4.514, 5.275, 3.679], [4.018, 7.626, 5.396], [2.75, 2.414, 8.37], [6.634, 4.845, 5.553], [3.234, 0.427, 9.782], [7.665, 2.589, 9.018], [8.492, 6.798, 0.63], [8.195, 3.491, 2.585], [5.426, 1.298, 8.928], [2.715, 3.551, 3.765], [1.741, 8.867, 8.953], [9.555, 4.926, 9.41], [8.185, 6.486, 3.213], [0.868, 4.275, 7.27], [8.865, 8.723, 6.594], [9.001, 0.535, 7.987], [6.64, 10.206, 6.926], [10.063, 0.02, 4.662], [4.395, 2.445, 5.901], [2.918, 9.185, 1.66], [7.716, 8.736, 8.935], [9.012, 2.922, 6.754], [2.299, 7.212, 7.188], [6.157, 6.552, 9.611], [10.028, 7.551, 4.87]], "Si": [[9.715, 3.827, 3.016], [1.295, 0.609, 5.189], [3.338, 0.237, 2.466], [6.287, 7.923, 8.805], [6.164, 1.311, 2.435], [7.366, 6.656, 1.827], [4.47, 10.29, 8.8], [2.968, 6.499, 5.898], [5.368, 5.351, 0.003], [1.97, 2.297, 3.003], [7.975, 9.663, 7.624], [6.689, 3.683, 2.079], [0.539, 4.049, 8.933], [2.36, 8.843, 7.461], [6.397, 9.251, 2.987], [9.832, 5.947, 0.356], [6.179, 2.5, 9.676], [2.878, 5.202, 3.499], [10.312, 3.509, 5.935], [2.217, 5.495, 0.48], [10.158, 8.96, 5.639], [8.927, 2.116, 8.167]], "Ta": [[0.468, 6.638, 3.222], [5.398, 8.799, 6.088], [1.954, 1.725, 10.238], [5.101, 4.083, 5.036], [1.425, 8.784, 0.558], [2.82, 3.089, 6.693]], "Y": [[9.703, 0.301, 2.406], [7.776, 6.79, 5.333]]}}, "run_times": ["a learned potential's quench at 7 K/ps in LAMMPS, 4 melts to a run, 4 runs (398 to 403 atoms): 3,287 to 3,495 s each on 4 vCPUs (AMD EPYC, Intel Xeon).", "a learned potential's quench of 6 small cells in LAMMPS (82 atoms): 223 s on 4 vCPUs (AMD EPYC).", "r²SCAN relaxation, 6 runs (76 to 82 atoms): 25 to 60 s each on 16 vCPUs (AMD EPYC, Intel Xeon).", "r²SCAN single point, 6 runs (76 to 82 atoms): 5 to 22 s each on 16 vCPUs (AMD EPYC, Intel Xeon).", "HSE06 single point, 6 runs (76 to 82 atoms): 12 to 19 s each on 16 vCPUs (AMD EPYC, Intel Xeon)."]}